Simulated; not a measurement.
{"material": "F-43m CdSe(111)A on P6₃/mmc MoSe₂(0001)", "family": "junctions of semiconductors and insulators", "design": {"substrate": "MoSe2", "film": "CdSe F-43m", "fit": 1}, "method": "One abrupt interface between two stoichiometric slabs in vacuum, at 0 K, with the film strained to the substrate. Indices are on the axes of each space group's standard setting. Each crystal was relaxed beforehand in r²SCAN+rVV10 in VASP. The learned potential PET-MAD ranked its faces and endings, and with D3 chose the arrangement, and but for magnetic metals and some other magnets set the film's thinning and inner displacements and each slab's far face, which DFT holds as they are. r²SCAN+rVV10 in our DFT code (PAW, 480 eV, dipole correction) relaxed up to 6 Å on each side of the interface, and the same atoms of each slab alone, for up to three pairs of endings. The values are those of the pair with the highest work of separation less the cost of its two cuts, which is the potential's less what the bare slabs gain in DFT. Band edges are those of the unstrained bulk crystals in HSE06, plus any spin–orbit shift from r²SCAN in VASP, lined up by the atoms' potentials in each slab's middle, and followed to the interface along any field there.", "check_against_measurements": {"summary": "The valence offsets were compared with published measurements on 103 pairs, whatever face was measured, and the conduction offsets on 40, many of them derived from measured gaps. They were 0.91 and 0.93 eV off (root mean square). Half of the valence offsets were within 0.38 eV, but 19 missed by over 1 eV, and the worst by 3.9 eV. Sorted afterwards, those with a face that is said to be made neutral by a partly filled plane, or with a warning of a field, did no better than predicting no change, and those with a gap of over 6 eV were about 1.2 eV off. The work and the dipole are unchecked. About a fifth of the library was added after this comparison: most of its magnets, ordered alloys and semimetals, every crystal of over 24 atoms, and those with Pr, Nd or a noble gas.", "properties": {"valence offset": {"bar": "missed, with a mean error in a change of 0.92 eV, against a bar of 0.35 and 1.76 for predicting no change", "least_change_taken_as_resolved": "0.95 eV"}, "conduction offset": {"bar": "missed, with a mean error in a change of 0.70 eV, against a bar of 0.35 and 1.42 for predicting no change", "least_change_taken_as_resolved": "0.95 eV"}}}, "known_limit": "Our DFT code often warns that a k-mesh, which is shifted off Γ, lacks the crystal's symmetry. For 107 bulk crystals with that warning, the HSE06 gaps were within 0.1 eV of VASP's. Its effect on the slabs is untested.", "warnings": ["Nothing tests how far the two crystals would react in time, or whether this interface could be grown. Other faces, endings or oxygen contents can give very different values."], "caution": "Some of these results are doubtful; see the notes after them.", "substrate": {"formula": "MoSe2", "space_group": "P6_3/mmc", "lattice_lengths_A": [3.31, 3.31, 13.126], "face": "(0001)", "cells_in_the_ending": 1, "outer_planes_before_relaxing": "Se, Mo at 1.7 Å", "on_the_relaxed_bare_face": "each element's outermost atom lies at a depth of 0.0 Å for Se and 1.7 Å for Mo", "hse06_gap_eV": 1.4, "r2scan_rvv10_gap_without_spin_orbit_coupling_eV": 1.0, "spin_orbit_coupling_included": true, "bare_ionisation_energy_eV": 5.4, "bare_electron_affinity_eV": 4.0}, "film": {"formula": "CdSe", "space_group": "F-43m", "lattice_lengths_A": [6.111, 6.111, 6.111], "face": "(111)A", "cells_in_the_ending": 4, "outer_planes_before_relaxing": "Cd₃, Se₄ at 0.9 Å", "on_the_relaxed_bare_face": "each element's outermost atom lies at a depth of 0.0 Å for Cd and 0.0 Å for Se", "note": "The lattice lengths are the unstrained crystal's, and the bare levels the strained film's.", "hse06_gap_eV": 1.39, "r2scan_rvv10_gap_without_spin_orbit_coupling_eV": 1.01, "spin_orbit_coupling_included": true, "bare_ionisation_energy_eV": 5.57, "bare_electron_affinity_eV": 4.18}, "fit": "4 cells of CdSe(111)A on 7 of MoSe₂(0001), with [1-10] along [5-4-10], in 66.4 Å² and 140 atoms; the film is strained by +1.3% and +1.3% in the plane and −1.1% along its normal", "values": {"valence_offset_eV": 0.05, "conduction_offset_eV": 0.04, "work_of_separation_J_per_m2": 0.33, "shortest_distance_across_A": 3.27, "interface_dipole_eV": 0.22, "alignment": "between types I and II, as the two conduction edges are nearly level"}, "standard_errors": {}, "definitions": {"valence_offset_eV": "The film's valence edge less the substrate's.", "conduction_offset_eV": "The film's conduction edge less the substrate's.", "work_of_separation_J_per_m2": "The energy to part the interface into two relaxed slabs, with the film still strained.", "shortest_distance_across_A": "The shortest distance between an atom of the substrate and one of the film.", "interface_dipole_eV": "How far joining raises the film's levels against the substrate's, from where a common vacuum level puts them."}, "search": ["the learned potential PET-MAD, with D3's dispersion, relaxed 32 placings of 2 pairs of endings, and has a work of separation of 0.37 J/m² for this one", "MoSe₂ ends, before relaxing and in one cell of its face, in Se, Mo at 1.7 Å", "CdSe(111)A is made neutral by a partly filled outer plane, and ends, before relaxing and in 4 cells of its face, in Cd₃, Se₄ at 0.9 Å"], "other_endings": ["in the same DFT with CdSe ending in Se, Cd₄ at 2.6 Å, which ranks 0.24 J/m² behind: valence offset −0.87 eV, conduction offset −0.88 eV, dipole −0.12 eV and work of separation 0.20 J/m², with a bare ionisation energy of 6.14 eV for CdSe and Se–Se nearest across (its joined cell's furthest atom, of Se, moved 2.74 Å; less sure, for a rearranged joined cell and a rearranged bare slab)"], "bonding": "shortest distance across 3.27 Å (Cd–Se, the film's atom first); contacts within 1.17 times their covalent radii and 0.7 Å of both atoms' shortest: none", "structure": {"cell_A": [[-1.655, 8.6, 0.0], [-6.62, -5.733, 0.0], [0.0, 0.0, 61.44]], "symbols": "Se Mo Se Se Mo Se Se Mo Se Se Mo Se Se Mo Se Se Mo Se Se Mo Se Se Mo Se Se Mo Se Se Mo Se Se Mo Se Se Mo Se Se Mo Se Se Mo Se Se Mo Se Se Mo Se Se Mo Se Se Mo Se Se Mo Se Se Mo Se Se Mo Se Se Mo Se Se Mo Se Se Mo Se Se Mo Se Se Mo Se Se Mo Se Se Mo Se Cd Se Se Se Se Cd Cd Cd Cd Se Se Se Se Cd Cd Cd Cd Se Se Se Se Cd Cd Cd Cd Se Se Se Se Cd Cd Cd Cd Se Se Se Se Cd Cd Cd Cd Se Se Se Se Cd Cd Cd Cd Se Se Se Se Cd Cd Cd", "substrate_atoms": 84, "positions_from_the_learned_potential_A": [[-3.31, -1.91, 6.53], [-4.96, -0.96, 8.19], [-3.31, -1.91, 9.83], [-4.96, -0.96, 13.12], [-3.31, -1.91, 14.78], [-4.96, -0.96, 16.44], [-3.31, -1.91, 19.68], [-4.96, -0.96, 21.34], [-3.31, -1.91, 23.0], [-4.99, -0.98, 26.25], [-3.33, -1.93, 27.91], [-4.99, -0.97, 29.55], [-4.96, 0.96, 6.53], [-6.62, 1.91, 8.19], [-4.96, 0.95, 9.83], [-6.62, 1.91, 13.12], [-4.96, 0.96, 14.78], [-6.62, 1.91, 16.44], [-4.96, 0.96, 19.68], [-6.62, 1.91, 21.34], [-4.96, 0.96, 23.0], [-6.65, 1.89, 26.25], [-4.99, 0.94, 27.89], [-6.64, 1.88, 29.56], [-1.65, 0.96, 6.53], [-3.31, 1.91, 8.19], [-1.65, 0.95, 9.83], [-3.31, 1.91, 13.12], [-1.66, 0.96, 14.78], [-3.31, 1.91, 16.44], [-1.66, 0.96, 19.68], [-3.31, 1.91, 21.34], [-1.66, 0.96, 23.0], [-3.34, 1.89, 26.24], [-1.68, 0.94, 27.89], [-3.34, 1.9, 29.53], [-3.31, 3.82, 6.53], [-4.96, 4.78, 8.19], [-3.31, 3.82, 9.83], [-4.96, 4.78, 13.12], [-3.31, 3.82, 14.78], [-4.96, 4.78, 16.44], [-3.31, 3.82, 19.68], [-4.96, 4.78, 21.34], [-3.31, 3.82, 23.0], [-5.0, 4.76, 26.25], [-3.34, 3.81, 27.89], [-4.99, 4.75, 29.55], [-6.62, 3.82, 6.53], [-6.62, -3.82, 8.19], [-6.62, 3.82, 9.83], [-6.62, -3.82, 13.12], [-6.62, 3.82, 14.78], [-6.62, -3.82, 16.44], [-6.62, 3.82, 19.68], [-6.62, -3.82, 21.34], [-6.62, 3.82, 23.0], [-6.65, -3.83, 26.25], [-6.65, 3.8, 27.9], [-6.66, -3.83, 29.55], [-6.62, -1.91, 6.53], [-1.65, 4.78, 8.19], [-6.62, -1.91, 9.83], [-1.66, 4.78, 13.12], [-6.62, -1.91, 14.78], [-1.66, 4.78, 16.44], [-6.62, -1.91, 19.68], [-1.66, 4.78, 21.34], [-6.62, -1.91, 23.0], [-1.68, 4.77, 26.25], [-6.65, -1.92, 27.91], [-1.7, 4.76, 29.56], [-1.65, 6.69, 6.53], [-1.65, -0.96, 8.19], [-1.65, 6.69, 9.83], [-1.66, -0.96, 13.12], [-1.66, 6.69, 14.78], [-1.66, -0.96, 16.44], [-1.66, 6.69, 19.68], [-1.66, -0.96, 21.34], [-1.66, 6.69, 23.0], [-1.68, -0.98, 26.25], [-1.68, 6.67, 27.9], [-1.68, -0.97, 29.56], [-1.86, -0.19, 54.91], [-4.31, 6.13, 53.89], [-3.44, 1.64, 53.91], [-6.83, -1.13, 54.12], [-7.77, 3.14, 53.91], [-1.71, 6.36, 52.96], [-0.97, 2.41, 52.97], [-4.55, -0.71, 52.96], [-5.17, 3.63, 53.28], [-1.86, 6.51, 50.34], [-1.04, 2.22, 50.34], [-4.35, -0.65, 50.34], [-5.18, 3.65, 50.55], [-6.0, 1.26, 49.57], [-5.17, -3.04, 49.57], [-1.86, -0.17, 49.57], [-2.69, 4.13, 49.57], [-6.0, 1.26, 46.92], [-5.17, -3.04, 46.92], [-1.86, -0.17, 46.92], [-2.69, 4.13, 46.92], [-3.52, 1.74, 46.08], [-4.35, 6.04, 46.08], [-7.66, 3.17, 46.08], [-6.83, -1.13, 46.08], [-3.52, 1.74, 43.43], [-4.35, 6.04, 43.43], [-7.66, 3.17, 43.43], [-6.83, -1.13, 43.43], [-1.04, 2.22, 42.6], [-1.86, 6.52, 42.6], [-5.17, 3.65, 42.6], [-4.35, -0.65, 42.6], [-1.04, 2.22, 39.95], [-1.86, 6.52, 39.95], [-5.17, 3.65, 39.95], [-4.35, -0.65, 39.95], [-5.17, -3.04, 39.11], [-6.0, 1.26, 39.11], [-2.69, 4.13, 39.11], [-1.86, -0.17, 39.11], [-5.16, -3.03, 36.45], [-6.0, 1.27, 36.48], [-2.68, 4.14, 36.48], [-1.86, -0.16, 36.48], [-4.31, 6.05, 35.59], [-3.51, 1.75, 35.67], [-6.82, -1.11, 35.59], [-7.66, 3.16, 35.59], [-4.11, 6.11, 32.96], [-3.5, 1.76, 33.01], [-6.95, -0.94, 32.96], [-7.7, 3.0, 32.95], [-0.84, 2.28, 32.76], [-4.38, -0.8, 32.74], [-5.27, 3.81, 32.77]], "relaxed_positions_A": [[-3.31, -1.91, 6.53], [-4.96, -0.96, 8.19], [-3.31, -1.91, 9.83], [-4.96, -0.96, 13.12], [-3.31, -1.91, 14.78], [-4.96, -0.96, 16.44], [-3.31, -1.91, 19.68], [-4.96, -0.96, 21.34], [-3.31, -1.91, 23.0], [-4.99, -0.99, 26.24], [-3.33, -1.94, 27.9], [-4.98, -0.98, 29.55], [-4.96, 0.96, 6.53], [-6.62, 1.91, 8.19], [-4.96, 0.95, 9.83], [-6.62, 1.91, 13.12], [-4.96, 0.96, 14.78], [-6.62, 1.91, 16.44], [-4.96, 0.96, 19.68], [-6.62, 1.91, 21.34], [-4.96, 0.96, 23.0], [-6.65, 1.88, 26.24], [-4.99, 0.93, 27.88], [-6.64, 1.88, 29.55], [-1.65, 0.96, 6.53], [-3.31, 1.91, 8.19], [-1.65, 0.95, 9.83], [-3.31, 1.91, 13.12], [-1.66, 0.96, 14.78], [-3.31, 1.91, 16.44], [-1.66, 0.96, 19.68], [-3.31, 1.91, 21.34], [-1.66, 0.96, 23.0], [-3.33, 1.88, 26.22], [-1.68, 0.93, 27.88], [-3.33, 1.89, 29.52], [-3.31, 3.82, 6.53], [-4.96, 4.78, 8.19], [-3.31, 3.82, 9.83], [-4.96, 4.78, 13.12], [-3.31, 3.82, 14.78], [-4.96, 4.78, 16.44], [-3.31, 3.82, 19.68], [-4.96, 4.78, 21.34], [-3.31, 3.82, 23.0], [-4.99, 4.75, 26.24], [-3.33, 3.79, 27.88], [-4.99, 4.73, 29.54], [-6.62, 3.82, 6.53], [-6.62, -3.82, 8.19], [-6.62, 3.82, 9.83], [-6.62, -3.82, 13.12], [-6.62, 3.82, 14.78], [-6.62, -3.82, 16.44], [-6.62, 3.82, 19.68], [-6.62, -3.82, 21.34], [-6.62, 3.82, 23.0], [-6.64, -3.84, 26.24], [-6.65, 3.79, 27.9], [-6.65, -3.84, 29.55], [-6.62, -1.91, 6.53], [-1.65, 4.78, 8.19], [-6.62, -1.91, 9.83], [-1.66, 4.78, 13.12], [-6.62, -1.91, 14.78], [-1.66, 4.78, 16.44], [-6.62, -1.91, 19.68], [-1.66, 4.78, 21.34], [-6.62, -1.91, 23.0], [-1.67, 4.76, 26.23], [-6.65, -1.93, 27.9], [-1.69, 4.75, 29.55], [-1.65, 6.69, 6.53], [-1.65, -0.96, 8.19], [-1.65, 6.69, 9.83], [-1.66, -0.96, 13.12], [-1.66, 6.69, 14.78], [-1.66, -0.96, 16.44], [-1.66, 6.69, 19.68], [-1.66, -0.96, 21.34], [-1.66, 6.69, 23.0], [-1.68, -0.99, 26.24], [-1.68, 6.66, 27.9], [-1.67, -0.98, 29.56], [-1.85, -0.17, 54.91], [-4.29, 6.15, 53.89], [-3.43, 1.66, 53.91], [-6.81, -1.12, 54.12], [-7.75, 3.16, 53.91], [-1.7, 6.37, 52.96], [-0.96, 2.42, 52.97], [-4.53, -0.69, 52.96], [-5.15, 3.65, 53.27], [-1.85, 6.53, 50.34], [-1.02, 2.24, 50.34], [-4.34, -0.64, 50.34], [-5.16, 3.66, 50.55], [-5.99, 1.28, 49.57], [-5.16, -3.02, 49.57], [-1.85, -0.16, 49.57], [-2.68, 4.14, 49.57], [-5.99, 1.28, 46.92], [-5.16, -3.02, 46.92], [-1.85, -0.16, 46.92], [-2.68, 4.14, 46.92], [-3.51, 1.75, 46.08], [-4.33, 6.05, 46.08], [-7.64, 3.19, 46.08], [-6.82, -1.11, 46.08], [-3.51, 1.75, 43.43], [-4.33, 6.05, 43.43], [-7.64, 3.19, 43.43], [-6.82, -1.11, 43.43], [-1.02, 2.23, 42.59], [-1.85, 6.53, 42.59], [-5.16, 3.67, 42.59], [-4.33, -0.63, 42.59], [-1.02, 2.23, 39.94], [-1.85, 6.53, 39.94], [-5.16, 3.67, 39.94], [-4.33, -0.63, 39.94], [-5.16, -3.02, 39.11], [-5.99, 1.28, 39.11], [-2.68, 4.14, 39.11], [-1.85, -0.16, 39.11], [-5.16, -3.04, 36.44], [-6.0, 1.26, 36.47], [-2.68, 4.14, 36.47], [-1.85, -0.16, 36.47], [-4.31, 6.06, 35.59], [-3.51, 1.75, 35.67], [-6.83, -1.11, 35.59], [-7.65, 3.16, 35.58], [-4.11, 6.11, 32.94], [-3.5, 1.75, 33.0], [-6.96, -0.95, 32.94], [-7.71, 2.97, 32.93], [-0.84, 2.26, 32.78], [-4.39, -0.8, 32.76], [-5.27, 3.81, 32.79]], "largest_force_eV_per_A": 0.02}, "notes_on_the_results": {"warnings": ["CdSe's bare levels, and so the dipole, are those of its partly filled plane, and may be far from a real surface's. So may the line-up, where the crystals hardly bond."]}, "run_times": ["structure search with the learned potential PET-MAD and D3 (140 atoms): 189 s on 16 vCPUs (Intel Xeon).", "r²SCAN+rVV10 potentials and edges of a bulk crystal in our DFT code, 2 runs (2 to 6 atoms): 5 to 6 s each on 16 vCPUs (AMD EPYC, Intel Xeon).", "HSE06 band edges of a bulk crystal in our DFT code, 2 runs (2 to 6 atoms): 9 to 11 s each on 16 vCPUs (AMD EPYC, Intel Xeon).", "r²SCAN+rVV10 relaxation of a slab in our DFT code, 5 runs (56 to 140 atoms): 28 to 259 s each on 16 vCPUs (AMD EPYC, Intel Xeon).", "r²SCAN+rVV10 single point of a slab in our DFT code, 5 runs (56 to 140 atoms): 66 to 650 s each on 16 vCPUs (AMD EPYC, Intel Xeon)."]}